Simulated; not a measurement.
{"material": "Pm-3m Ti₃AlN(110) on I-43d Sc₄C₃(110)", "family": "metals on semiconductors and insulators", "design": {"substrate": "Sc4C3", "film": "Ti3AlN", "fit": 1}, "method": "One abrupt interface between two stoichiometric slabs in vacuum, at 0 K, with the film strained to the substrate. Indices are on the axes of each space group's standard setting. Each crystal was relaxed beforehand in r²SCAN+rVV10 in VASP. The learned potential PET-MAD ranked its faces and endings, and with D3 chose the arrangement, and but for magnetic metals and some other magnets set the film's thinning and inner displacements and each slab's far face, which DFT holds as they are. r²SCAN+rVV10 in our DFT code (PAW, 480 eV, dipole correction) relaxed up to 6 Å on each side of the interface, and the same atoms of each slab alone, for up to three pairs of endings. The values are those of the pair with the highest work of separation less the cost of its two cuts, which is the potential's less what the bare slabs gain in DFT. That pair's bare substrate is then looked up in a table, made once beforehand, of the slabs that this library's calculations relaxed for the same cut of that face. The lowest in the same cell and on the same k-mesh is taken, unless one on another mesh, or in a smaller cell that tiles this one, is clearly lower. Any with more paired anions is passed over. The table's slab is run as it stands, in this cell and on this k-mesh, and here it's 0.26 J/m² lower than the search's own. So the work of separation, the substrate's bare levels and the dipole are that slab's. The bare film is the search's own, and may not be its lowest. The field that carries the joined cell's band edges to the interface is still fitted with the search's own slab. Band edges are those of the unstrained bulk crystals in HSE06, plus any spin–orbit shift, lined up by the atoms' potentials in each slab's middle, and followed to the interface along any field there.", "check_against_measurements": {"summary": "The barriers were compared with published measurements on 249 pairs, whatever face was measured and with a pair's two barriers related by its measured gap, and were 0.45 eV off for electrons and 0.53 for holes (root mean square), with the largest misses on wide gaps. Their differences between two substrates under one metal beat predicting none, though for electrons only narrowly without the gaps of over 5 eV, but those between two metals on one substrate didn't: they were 0.44 eV off against 0.38, though 70% of those measured at 0.2 eV or more had the right sign. The works were compared with those of 62 pairs, mostly from liquid drops on ceramics or glass and then raised by 28% (the median by which the solid metals' calculated surface energies exceed their liquids' measured surface tensions), and were 0.76 J/m² too high on average, most of all on nitrides, SiC and diamond, and their differences were worse than predicting none (1.04 against 0.54 J/m²). The dipole is unchecked. Where two metals' barriers were calculated to differ by 0.65 eV or more, the measured difference was typically a third of that, so a ranking of metals is the calculation's, and may not hold in real contacts. The 25 electron barriers that were calculated at 0.6 eV or less, with 1.5 eV or more for holes, were 0.5 eV too low on average. About a fifth of the library was added after this comparison: most of its magnets, ordered alloys and semimetals, every crystal of over 24 atoms, and those with Pr, Nd or a noble gas. Eleven electron barriers with those metals, seven of them Cr's, were then 0.77 eV off, or 0.43 without Cr on BN, which was 2.2 eV too low. Three more were stopped unfinished.", "properties": {"electron barrier": {"bar": "missed, with an error in a change of substrate of 0.63 eV, against a bar of 0.40 and 1.31 for predicting no change", "least_change_taken_as_resolved": "0.65 eV"}, "hole barrier": {"bar": "missed, with an error in a change of substrate of 0.80 eV, against a bar of 0.40 and 1.71 for predicting no change", "least_change_taken_as_resolved": "0.8 eV"}}, "failed": {"a barrier's change between two metals on one substrate": "an error of 0.44 eV, against a bar of 0.40 and 0.38 for predicting no change", "work of separation": "an error in a change of 1.04 J/m², against a bar of 0.45 and 0.54 for predicting no change"}}, "known_limit": "Against measurements of liquid metals on crystals with a gap, this method's works of separation did worse than predicting no change. They are those of ideal, clean faces, and can be many times the measured ones, above all on diamond, SiC and nitrides.", "warnings": ["Nothing tests how far the two crystals would react in time, or whether this interface could be grown. Other faces, endings or oxygen contents can give very different values."], "caution": "Some of these results are doubtful; see the notes after them.", "substrate": {"formula": "Sc4C3", "space_group": "I-43d", "lattice_lengths_A": [7.194, 7.194, 7.194], "face": "(110)", "cells_in_the_ending": 1, "outer_planes_before_relaxing": "Sc, ScC at 0.6 Å, C at 1.3 Å, ScC at 2.0 Å (the cut goes through a plane of Sc₂, and leaves it partly filled, with Sc)", "on_the_relaxed_bare_face": "each element's outermost atom lies at a depth of 0.0 Å for Sc and 1.3 Å for C", "hse06_gap_eV": 0.97, "r2scan_rvv10_gap_without_spin_orbit_coupling_eV": 0.53, "spin_orbit_coupling_included": false, "bare_ionisation_energy_eV": 3.27, "bare_electron_affinity_eV": 2.31}, "film": {"formula": "Ti3AlN", "space_group": "Pm-3m", "lattice_lengths_A": [4.11, 4.11, 4.11], "face": "(110)", "cells_in_the_ending": 1, "outer_planes_before_relaxing": "Ti₂, TiAlN at 1.5 Å, Ti₂ at 2.9 Å", "on_the_relaxed_bare_face": "each element's outermost atom lies at a depth of 0.0 Å for Ti, 1.2 Å for Al and 1.3 Å for N", "note": "The lattice lengths are the unstrained crystal's, and the bare levels the strained film's.", "bare_work_function_eV": 3.44}, "fit": "3 cells of Ti₃AlN(110) on 2 of Sc₄C₃(110), with [1-11] along [001], in 73.2 Å² and 186 atoms; the film is strained by +1.1% and +1.1% in the plane and −0.9% along its normal", "values": {"electron_barrier_eV": 0.44, "hole_barrier_eV": 0.53, "work_of_separation_J_per_m2": 3.49, "shortest_distance_across_A": 2.05, "interface_dipole_eV": 0.7}, "standard_errors": {"electron_barrier_eV": 0.08, "hole_barrier_eV": 0.08, "work_of_separation_J_per_m2": 0.03, "shortest_distance_across_A": 0.03, "interface_dipole_eV": 0.32}, "definitions": {"electron_barrier_eV": "The substrate's conduction edge less the Fermi level.", "hole_barrier_eV": "The Fermi level less the substrate's valence edge.", "work_of_separation_J_per_m2": "The energy to part the interface into two relaxed slabs, with the film still strained.", "shortest_distance_across_A": "The shortest distance between an atom of the substrate and one of the film.", "interface_dipole_eV": "How far joining raises the film's levels against the substrate's, from where a common vacuum level puts them.", "standard_errors": "Rough allowances for tied endings or joined cells, a field in a slab, charge in r²SCAN's bands or a semimetal's gap on the k-mesh. They aren't statistical, and leave out the method's own error."}, "search": ["the learned potential PET-MAD, with D3's dispersion, relaxed 128 placings of 6 pairs of endings, and has a work of separation of 4.25 J/m² for this one, against its own bare slabs", "Sc₄C₃ ends, before relaxing and in one cell of its face, in Sc, ScC at 0.6 Å, C at 1.3 Å, ScC at 2.0 Å (the cut goes through a plane of Sc₂, and leaves it partly filled, with Sc)", "Ti₃AlN ends, before relaxing and in one cell of its face, in Ti₂, TiAlN at 1.5 Å, Ti₂ at 2.9 Å"], "other_endings": ["with Ti₃AlN ending in Ti, TiAlN at 1.5 Å, Ti₂ at 2.9 Å (the cut goes through a plane of Ti₂, and leaves it partly filled, with Ti), the search's own cells rank 0.01 J/m² behind in the same DFT, and that pair was taken no further", "with Sc₄C₃ ending in Sc, Sc at 0.5 Å, C at 1.1 Å, C at 1.8 Å (the cut goes through a plane of Sc₂, and leaves it partly filled, with Sc) and Ti₃AlN ending in Ti, TiAlN at 1.5 Å, Ti₂ at 2.9 Å (the cut goes through a plane of Ti₂, and leaves it partly filled, with Ti), the search's own cells rank 0.35 J/m² behind in the same DFT, and that pair was taken no further", "another pair of endings ties with the first, in this ranking or in the potential's alone, so its values could have come first"], "bonding": "shortest distance across 2.05 Å (Ti–C, the film's atom first); contacts within 1.17 times their covalent radii and 0.7 Å of both atoms' shortest: Ti–C 13.7 per nm² at 2.05–2.54 Å, N–Sc 1.4 per nm² at 2.44 Å, Ti–Sc 16.4 per nm² at 2.48–3.30 Å, Al–Sc 4.1 per nm² at 2.92–3.14 Å", "structure": {"cell_A": [[4.153, 5.874, 0.0], [-8.307, 5.874, 0.0], [0.0, 0.0, 48.0]], "symbols": "Sc Sc C C C Sc Sc Sc Sc C C C Sc Sc Sc Sc C C C Sc Sc Sc Sc C C C Sc Sc Sc Sc C C C Sc Sc Sc Sc C C C Sc Sc Sc Sc C C C Sc Sc Sc Sc C C C Sc Sc Sc Sc C C C Sc Sc Sc Sc C C C Sc Sc Sc Sc C C C Sc Sc Sc Sc C C C Sc Sc Sc Sc C C C Sc Sc Sc Sc C C C Sc Sc Sc Sc C C C Sc Sc Sc Sc C C C Sc Sc Sc Sc C C C Sc Sc Sc Sc C C C Sc Sc Ti Al N Ti Ti Ti Al N Ti Ti Ti Al N Ti Ti Ti Al N Ti Ti Ti Al N Ti Ti Ti Al N Ti Ti Ti Al N Ti Ti Ti Al N Ti Ti Ti Al N Ti Ti Ti Al N Ti Ti Ti Al N Ti Ti Ti Al N Ti Ti", "substrate_atoms": 126, "positions_from_the_learned_potential_A": [[-4.92, 8.91, 7.19], [0.65, 5.03, 7.55], [-0.82, 3.44, 7.68], [-5.89, 7.15, 8.33], [2.55, 4.55, 8.73], [-8.1, 6.02, 8.97], [-3.68, 8.94, 9.66], [1.41, 2.84, 9.56], [-4.97, 6.18, 10.11], [-0.6, 4.89, 10.44], [-0.56, 1.37, 10.76], [-5.71, 8.43, 11.5], [-4.96, 10.58, 11.66], [0.24, 3.84, 12.18], [-7.08, 6.74, 12.11], [-3.94, 7.64, 12.65], [1.56, 5.51, 12.77], [-1.56, 4.41, 13.41], [0.52, 1.84, 14.04], [2.29, 3.23, 14.17], [-5.82, 5.87, 14.68], [-2.7, 5.87, 14.68], [-0.83, 3.23, 15.19], [-4.67, 7.71, 15.32], [1.56, 4.41, 15.95], [-1.56, 5.51, 16.59], [1.25, 1.76, 16.71], [-3.94, 6.75, 17.22], [-4.98, 9.69, 17.22], [0.21, 4.7, 17.74], [-0.52, 2.57, 17.86], [-5.71, 7.34, 18.5], [2.6, 4.77, 19.13], [0.21, 0.29, 19.26], [-3.74, 8.81, 19.77], [1.45, 2.94, 19.77], [-4.98, 6.17, 20.28], [-0.52, 4.77, 20.4], [-0.52, 1.47, 21.04], [-5.71, 8.44, 21.68], [3.32, 4.7, 21.8], [0.21, 3.82, 22.31], [-7.06, 6.75, 22.31], [-3.94, 7.64, 22.82], [1.56, 5.51, 22.95], [-1.56, 4.41, 23.58], [0.52, 1.84, 24.22], [-6.04, 9.08, 24.3], [-5.8, 5.89, 24.87], [-2.67, 5.89, 24.87], [-0.79, 3.22, 25.31], [-4.69, 7.73, 25.67], [1.47, 4.38, 26.03], [-1.57, 5.59, 26.82], [-7.09, 7.55, 26.99], [-3.96, 6.55, 27.48], [-5.11, 9.66, 27.16], [0.29, 4.56, 27.86], [-0.51, 2.48, 28.2], [-6.04, 6.91, 28.87], [2.28, 4.46, 29.2], [-0.1, 0.1, 29.26], [-4.55, 8.5, 29.55], [-2.84, 3.03, 7.19], [-5.58, 5.03, 7.55], [-2.89, 9.32, 7.68], [0.34, 7.15, 8.33], [-3.68, 4.55, 8.73], [-1.87, 6.02, 8.97], [-1.6, 3.06, 9.66], [-0.66, 8.72, 9.56], [1.26, 6.18, 10.11], [-6.83, 4.89, 10.44], [-2.64, 7.24, 10.76], [0.52, 8.43, 11.5], [-2.89, 4.7, 11.66], [-1.84, 9.71, 12.18], [-0.85, 6.74, 12.11], [-1.87, 1.76, 12.65], [-4.67, 5.51, 12.77], [-3.63, 10.28, 13.41], [-1.56, 7.71, 14.04], [-3.94, 3.23, 14.17], [0.41, 5.87, 14.68], [3.53, 5.87, 14.68], [-2.91, 9.11, 15.19], [-2.6, 1.84, 15.32], [-4.67, 4.41, 15.95], [-3.63, 11.38, 16.59], [-0.83, 7.64, 16.71], [2.29, 6.75, 17.22], [-2.91, 3.82, 17.22], [-6.02, 4.7, 17.74], [-2.6, 8.44, 17.86], [0.52, 7.34, 18.5], [-3.63, 4.77, 19.13], [-1.87, 6.17, 19.26], [-1.66, 2.94, 19.77], [-0.63, 8.81, 19.77], [1.25, 6.17, 20.28], [-2.6, 10.65, 20.4], [-2.6, 7.34, 21.04], [-3.63, 2.57, 21.68], [-2.91, 4.7, 21.8], [-1.87, 9.69, 22.31], [-0.83, 6.75, 22.31], [-1.87, 1.76, 22.82], [-4.67, 5.51, 22.95], [-3.63, 10.28, 23.58], [-1.56, 7.71, 24.22], [-3.95, 3.27, 24.33], [0.39, 5.9, 24.82], [3.52, 5.87, 24.81], [-2.92, 9.11, 25.29], [-2.67, 1.9, 25.57], [-4.7, 4.42, 26.2], [-3.77, 11.33, 26.78], [-0.78, 7.71, 26.85], [2.23, 6.74, 27.35], [-2.79, 3.8, 27.33], [-6.17, 4.62, 27.92], [-2.38, 8.29, 28.61], [0.59, 7.23, 28.81], [-3.3, 4.69, 29.32], [-1.53, 6.21, 29.14], [-1.84, 2.77, 30.04], [-4.7, 10.2, 40.81], [-4.7, 7.26, 40.62], [-2.62, 10.2, 40.66], [-2.62, 8.67, 39.4], [-6.78, 5.85, 39.4], [-4.7, 7.27, 37.82], [-4.7, 10.2, 37.89], [-2.62, 7.27, 37.88], [-6.78, 5.8, 36.44], [-2.62, 8.73, 36.44], [-4.73, 10.22, 34.87], [-4.74, 7.3, 35.05], [-2.67, 10.26, 35.04], [-2.56, 8.78, 33.69], [-6.74, 5.88, 33.56], [-4.7, 7.58, 32.34], [-4.72, 10.29, 31.95], [-2.64, 7.3, 32.3], [-6.03, 5.97, 30.68], [-2.54, 8.81, 30.88], [-4.7, 4.32, 40.81], [-0.54, 7.26, 40.62], [-2.62, 4.32, 40.66], [-2.62, 2.8, 39.4], [-2.62, 5.85, 39.4], [-0.54, 7.27, 37.82], [-4.7, 4.33, 37.89], [1.53, 7.27, 37.88], [-2.62, 5.8, 36.44], [-2.62, 2.86, 36.44], [-4.71, 4.34, 35.13], [-0.49, 7.29, 34.99], [-2.61, 4.28, 34.99], [-2.52, 2.98, 33.35], [-2.65, 5.87, 33.76], [-0.53, 7.34, 32.15], [-4.79, 4.26, 32.39], [1.61, 7.34, 31.94], [-3.06, 5.66, 31.12], [-0.39, 8.91, 29.68], [-0.54, 4.32, 40.81], [-0.54, 1.39, 40.62], [1.53, 4.32, 40.66], [1.53, 2.8, 39.4], [1.53, 5.85, 39.4], [-0.54, 1.39, 37.82], [-0.54, 4.33, 37.89], [-6.78, 7.27, 37.88], [1.53, 5.8, 36.44], [1.53, 2.86, 36.44], [-0.54, 4.39, 35.02], [-0.55, 1.43, 34.95], [1.52, 4.36, 34.95], [1.36, 2.99, 33.42], [1.53, 5.88, 33.48], [-0.49, 1.28, 32.04], [-0.54, 4.5, 32.01], [-6.74, 7.37, 32.01], [1.35, 5.9, 30.44], [1.16, 2.71, 30.19]], "relaxed_positions_A": [[-4.92, 8.91, 7.19], [0.65, 5.03, 7.55], [-0.82, 3.44, 7.68], [-5.89, 7.15, 8.33], [2.55, 4.55, 8.73], [-8.1, 6.02, 8.97], [-3.68, 8.94, 9.66], [1.41, 2.84, 9.56], [-4.97, 6.18, 10.11], [-0.6, 4.89, 10.44], [-0.56, 1.37, 10.76], [-5.71, 8.43, 11.5], [-4.96, 10.58, 11.66], [0.24, 3.84, 12.18], [-7.08, 6.74, 12.11], [-3.94, 7.64, 12.65], [1.56, 5.51, 12.77], [-1.56, 4.41, 13.41], [0.52, 1.84, 14.04], [2.29, 3.23, 14.17], [-5.82, 5.87, 14.68], [-2.7, 5.87, 14.68], [-0.83, 3.23, 15.19], [-4.67, 7.71, 15.32], [1.56, 4.41, 15.95], [-1.56, 5.51, 16.59], [1.25, 1.76, 16.71], [-3.94, 6.75, 17.22], [-4.98, 9.69, 17.22], [0.21, 4.7, 17.74], [-0.52, 2.57, 17.86], [-5.71, 7.34, 18.5], [2.6, 4.77, 19.13], [0.21, 0.29, 19.26], [-3.74, 8.81, 19.77], [1.45, 2.94, 19.77], [-4.98, 6.17, 20.28], [-0.52, 4.77, 20.4], [-0.52, 1.47, 21.04], [-5.71, 8.44, 21.68], [3.32, 4.7, 21.8], [0.21, 3.82, 22.31], [-7.06, 6.75, 22.31], [-3.94, 7.64, 22.82], [1.56, 5.51, 22.95], [-1.56, 4.41, 23.58], [0.52, 1.84, 24.22], [-6.03, 9.06, 24.33], [-5.77, 5.89, 24.93], [-2.68, 5.91, 24.92], [-0.78, 3.21, 25.34], [-4.65, 7.73, 25.67], [1.5, 4.37, 26.01], [-1.49, 5.56, 26.78], [-7.06, 7.53, 27.02], [-3.86, 6.6, 27.68], [-5.05, 9.69, 27.16], [0.34, 4.51, 27.87], [-0.52, 2.49, 28.11], [-5.97, 6.89, 28.88], [2.32, 4.57, 29.1], [-0.1, 0.13, 29.32], [-4.66, 8.66, 29.63], [-2.84, 3.03, 7.19], [-5.58, 5.03, 7.55], [-2.89, 9.32, 7.68], [0.34, 7.15, 8.33], [-3.68, 4.55, 8.73], [-1.87, 6.02, 8.97], [-1.6, 3.06, 9.66], [-0.66, 8.72, 9.56], [1.26, 6.18, 10.11], [-6.83, 4.89, 10.44], [-2.64, 7.24, 10.76], [0.52, 8.43, 11.5], [-2.89, 4.7, 11.66], [-1.84, 9.71, 12.18], [-0.85, 6.74, 12.11], [-1.87, 1.76, 12.65], [-4.67, 5.51, 12.77], [-3.63, 10.28, 13.41], [-1.56, 7.71, 14.04], [-3.94, 3.23, 14.17], [0.41, 5.87, 14.68], [3.53, 5.87, 14.68], [-2.91, 9.11, 15.19], [-2.6, 1.84, 15.32], [-4.67, 4.41, 15.95], [-3.63, 11.38, 16.59], [-0.83, 7.64, 16.71], [2.29, 6.75, 17.22], [-2.91, 3.82, 17.22], [-6.02, 4.7, 17.74], [-2.6, 8.44, 17.86], [0.52, 7.34, 18.5], [-3.63, 4.77, 19.13], [-1.87, 6.17, 19.26], [-1.66, 2.94, 19.77], [-0.63, 8.81, 19.77], [1.25, 6.17, 20.28], [-2.6, 10.65, 20.4], [-2.6, 7.34, 21.04], [-3.63, 2.57, 21.68], [-2.91, 4.7, 21.8], [-1.87, 9.69, 22.31], [-0.83, 6.75, 22.31], [-1.87, 1.76, 22.82], [-4.67, 5.51, 22.95], [-3.63, 10.28, 23.58], [-1.56, 7.71, 24.22], [-3.94, 3.25, 24.36], [0.39, 5.9, 24.85], [3.52, 5.88, 24.82], [-2.89, 9.13, 25.3], [-2.6, 1.85, 25.52], [-4.72, 4.33, 26.18], [-3.66, 11.3, 26.71], [-0.78, 7.73, 26.94], [2.22, 6.73, 27.42], [-2.77, 3.79, 27.35], [-6.12, 4.65, 27.98], [-2.38, 8.29, 28.68], [0.62, 7.37, 28.79], [-3.2, 4.7, 29.32], [-1.36, 6.23, 29.24], [-1.79, 2.82, 30.03], [-4.71, 10.22, 40.85], [-4.71, 7.29, 40.66], [-2.64, 10.23, 40.69], [-2.64, 8.7, 39.44], [-6.79, 5.88, 39.44], [-4.72, 7.29, 37.86], [-4.72, 10.23, 37.93], [-2.64, 7.29, 37.92], [-6.79, 5.83, 36.48], [-2.64, 8.76, 36.48], [-4.75, 10.26, 34.92], [-4.74, 7.35, 35.09], [-2.67, 10.31, 35.06], [-2.57, 8.85, 33.7], [-6.72, 5.98, 33.64], [-4.72, 7.69, 32.4], [-4.66, 10.37, 32.04], [-2.69, 7.36, 32.28], [-6.09, 6.03, 30.74], [-2.52, 8.86, 30.87], [-4.71, 4.35, 40.85], [-0.56, 7.29, 40.66], [-2.64, 4.35, 40.69], [-2.64, 2.83, 39.44], [-2.64, 5.88, 39.44], [-0.56, 7.29, 37.86], [-4.72, 4.36, 37.93], [1.51, 7.29, 37.92], [-2.64, 5.83, 36.48], [-2.64, 2.89, 36.48], [-4.71, 4.4, 35.17], [-0.53, 7.34, 35.03], [-2.63, 4.32, 35.02], [-2.55, 3.01, 33.41], [-2.68, 5.93, 33.77], [-0.57, 7.39, 32.22], [-4.79, 4.31, 32.4], [1.57, 7.41, 31.94], [-3.15, 5.77, 31.08], [-0.32, 8.97, 29.73], [-0.56, 4.35, 40.85], [-0.56, 1.41, 40.66], [1.52, 4.35, 40.69], [1.51, 2.83, 39.44], [1.51, 5.88, 39.44], [-0.56, 1.42, 37.86], [-0.56, 4.36, 37.93], [-6.79, 7.29, 37.92], [1.51, 5.83, 36.48], [1.51, 2.89, 36.48], [-0.56, 4.47, 35.07], [-0.57, 1.47, 34.98], [1.51, 4.39, 34.98], [1.33, 3.08, 33.44], [1.48, 5.98, 33.57], [-0.54, 1.33, 32.09], [-0.58, 4.58, 32.0], [-6.77, 7.42, 32.07], [1.4, 5.94, 30.51], [1.14, 2.75, 30.31]], "largest_force_eV_per_A": 0.057}, "notes_on_the_results": {"warnings": ["The slab of Sc₄C₃ carries a field, by which its levels are put 0.12 eV lower at the interface than in its middle. The values are less sure for that.", "Alone, the slab of Sc₄C₃ has states deep in its gap, as a face that isn't fully reconstructed does. Its bare levels, the dipole and the work may therefore be far from a real surface's, and so may the line-up where the crystals hardly bond.", "The joined cell has rearranged, moving an atom of Ti in Ti₃AlN by 2.1 Å, and another search could end elsewhere.", "The crystals have begun to react or mix, and the values include that. These atoms have lost at least half of their shortest bonds to their own crystal, and are bonded to the other: 1 Ti of Ti₃AlN (from N to C).", "Alone, the slab of Sc₄C₃ has rearranged, moving an atom of C by 2.7 Å. Its bare levels are that slab's, and the work is measured against it.", "The method joins the film to the table's slab again only where under 0.5 J/m² of work is left, so this joined cell is the search's own, and may not be the lowest. A lower one would have a higher work, and could have another line-up and dipole.", "The comparison with measurements had each search's own bare slabs and joined cell, so it doesn't test a work that is found this way."]}, "run_times": ["structure search with the learned potential PET-MAD and D3 (186 atoms): 743 s on 16 vCPUs (AMD EPYC).", "r²SCAN+rVV10 potentials and edges of a bulk crystal in our DFT code (14 atoms): 11 s on 16 vCPUs (Intel Xeon).", "HSE06 band edges of a bulk crystal in our DFT code (14 atoms): 14 s on 16 vCPUs (AMD EPYC).", "r²SCAN+rVV10 relaxation of a slab in our DFT code, 5 runs (60 to 186 atoms): 42 to 1,562 s each on 16 vCPUs (AMD EPYC, Intel Xeon).", "r²SCAN+rVV10 single point of a slab in our DFT code, 2 runs (186 atoms): 420 to 483 s each on 60 vCPUs (AMD EPYC).", "r²SCAN+rVV10 single point of a slab in our DFT code, 3 runs (60 to 126 atoms): 70 to 302 s each on 16 vCPUs (AMD EPYC, Intel Xeon).", "r²SCAN+rVV10 relaxation of a slab in our DFT code, 2 runs (126 to 186 atoms): 506 to 1,783 s each on 16 vCPUs (AMD EPYC).", "r²SCAN+rVV10 single point of a slab in our DFT code (186 atoms): 1,653 s on 60 vCPUs (AMD EPYC).", "r²SCAN+rVV10 single point of a slab in our DFT code (126 atoms): 1,312 s on 16 vCPUs (AMD EPYC).", "r²SCAN+rVV10 single point of the table's slab in our DFT code (126 atoms): 1,120 s on 16 vCPUs (AMD EPYC).", "HSE06 band edges of Sc₄C₃, at listed points and over the zone, in our DFT code (14 atoms): 19 s on 16 vCPUs (Intel Xeon)."]}